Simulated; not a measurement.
{"property": "nucleation of a metal on a surface: a small cluster, flat against heaped", "metal": "Ti", "atoms": 4, "substrate": "Ta(110)", "series": ["Ti clusters on Ta(110), by the number of atoms", "Clusters of 4 atoms on Ta(110), by the metal", "Clusters of 4 Ti atoms, by the substrate"], "slab": "The slab was cut from the bulk crystal, and its lowest 48 atoms are held. Its cell has 96 atoms.", "method": "Plane-wave PAW DFT, with a dipole correction, a 3×3 k-mesh and 0.15 eV of Gaussian smearing, from which the energies are extrapolated to none. r²SCAN+rVV10 (cutoff 450 eV) chose the structures. RPBE (420 eV) and PBEsol (420 eV) relaxed those again wherever they give a value, with no wider search. Each of these has its own lattice constant. In the DFT code each final energy had a search for lower electronic states with collinear spins, which doesn't try every magnetic order. There is no spin–orbit, zero-point or thermal term, and no vibrations were calculated. The free atom is in each method's lowest state, which needn't be the real atom's.", "search": "The learned potentials PET-MAD-S v1.6.0 and PET-OMat-S v1.0.0 (with D3) relaxed 216 random, grown and altered starts, and any that split or came within 4.3 Å of its periodic image was dropped. r²SCAN+rVV10 at 450 eV on a 2×2 k-mesh shifted off Γ began to relax 8 of their low structures, and went on with 5, of which 2 had the full settings. A potential also chose some of the relaxations' steps, but every structure here ends on DFT's own forces (at most 0.06 eV/Å, or 0.08 in the other relaxed methods).", "definitions": "A cluster is heaped if an atom sits on top of others, or stands over 1.2 Å above one and clearly further from the slab, so an upright one counts. Any other is called flat, and can be tilted, puckered or even three-dimensional. Either may be a saddle. One under which a bond of the slab has parted counts apart, as reacted. Reactions, alloying and defects weren't searched for. But for their difference, the energies are of the lower of flat and heaped, and a positive binding is a gain.", "known_errors": "This method missed our own marks against measurements. In r²SCAN+rVV10, dimers' binding on metals had a median error of 47% (0.09 eV; always guessing the measured median gives 34%), too strong in 6 of 14, with the right sign in 10 of 11 changes over 0.1 eV. Lone atoms' binding, nearly all on metals, had a median error of 26% (0.53 eV; always guessing the measured median gives 15%), too strong in 21 of 26, with the right sign in 48 of 62 changes over 0.1 eV. Whether the flat cluster of six is the lower gave the observed wetting in 50 of 59 pairs, and wrongly said 'wets' in 9 and 'does not wet' in 0, while guessing that metals alone are wetted gets 50. No nitride, silica or passivated face was among these. A search of twice the effort from another seed, on 25 random pairs of this sort, ended over 0.1 eV lower for 8 of 129 structures and as much higher for 1 (by at most 1.2 eV, or 11% of that one's binding against free atoms). It found 6 forms that the first hadn't, and missed 3. With a denser mesh (and a metal one layer thicker) or a wider sheet, the binding per atom of 12 clusters of four against free atoms moved by at most 0.09 eV (2%). Heaped less flat moved by at most 0.11 eV (10% of its mean size), but for one case whose new search missed the lowest heap, by 2.0 eV.", "energies_eV": {"heaped less flat, for the whole cluster (positive if flat is lower)": {"r²SCAN+rVV10": 2.61, "RPBE": 2.42}, "binding per atom, against lone adatoms": {"r²SCAN+rVV10": 0.26, "RPBE": 0.35, "PBEsol": 0.42}, "binding of the last atom, against a lone adatom": {"r²SCAN+rVV10": 0.4, "RPBE": 0.51, "PBEsol": 0.62}, "energy per atom over the bulk metal": {"r²SCAN+rVV10": 0.0, "RPBE": 0.03, "PBEsol": 0.07}, "binding per atom, against free atoms": {"r²SCAN+rVV10": 4.88, "RPBE": 4.78, "PBEsol": 5.75}, "binding against two clusters, of 2 and 2 atoms": {"r²SCAN+rVV10": 0.63, "RPBE": 0.75, "PBEsol": 0.88}}, "agreement_on_the_sign": {"heaped less flat, for the whole cluster (positive if flat is lower)": "all 2 methods agree", "binding per atom, against lone adatoms": "all 3 methods agree"}, "changes_of_form": ["In PBEsol the heaped cluster became flat.", "The methods' values for the heaped cluster are of unlike magnetic states, whose atoms' moments sum to 5.7 μB in r²SCAN+rVV10, 4.4 μB in RPBE and 0.0 μB in PBEsol."], "structures_in_r²SCAN+rVV10": {"surface_cell_ang": [[11.41, -8.07], [7.61, 10.76]], "flat": {"shape": "planar", "raised_atoms": 0, "distances_between_neighbours_ang": [2.87, 2.88, 2.88, 3.3, 3.3], "each_atom's_nearest_in_the_slab_ang": ["Ta 2.63, Ta 2.66", "Ta 2.63, Ta 2.66", "Ta 2.58, Ta 2.74", "Ta 2.58, Ta 2.74"], "heights_over_the_clean_slab's_highest_atom_but_H_ang": [2.08, 2.08, 2.07, 2.07], "largest_move_of_a_slab_atom_but_H_ang": 0.07, "bader_charge_e": 1.85, "atoms'_Hirshfeld_moments_muB": [1.0, -1.0, 1.4, -1.4], "moment_of_the_cell_muB": 0.0, "work_function_eV": 3.95, "binding_within_the_cluster_lifted_off_and_frozen_eV": 4.77, "binding_of_that_frozen_cluster_to_the_slab_eV": 14.73, "distance_to_its_periodic_image_ang": 8.7, "atoms_from_its_middle_ang": ["Ti 1.44 0.06 0.00", "Ti -1.44 -0.06 0.00", "Ti 0.34 2.73 0.00", "Ti -0.34 -2.73 0.00"], "nearest_slab_atoms_ang": ["Ta -0.46 1.35 -2.03", "Ta 0.46 -1.35 -2.03", "Ta 2.42 1.39 -2.04", "Ta -2.42 -1.39 -2.04", "Ta 1.44 4.09 -2.11", "Ta -1.44 -4.09 -2.11", "Ta 1.46 -4.07 -2.04", "Ta -1.46 4.07 -2.04", "Ta 3.36 -1.36 -2.03", "Ta -3.36 1.36 -2.03"]}, "heaped": {"shape": "three-dimensional", "raised_atoms": 1, "distances_between_neighbours_ang": [2.7, 2.72, 2.74, 2.77, 2.78, 3.15], "each_atom's_nearest_in_the_slab_ang": ["Ta 2.62, Ta 2.80", "Ta 4.29", "Ta 2.70, Ta 2.70, Ta 3.08", "Ta 2.63, Ta 2.79"], "heights_over_the_clean_slab's_highest_atom_but_H_ang": [2.13, 4.25, 2.11, 2.12], "largest_move_of_a_slab_atom_but_H_ang": 0.09, "bader_charge_e": 1.5, "atoms'_Hirshfeld_moments_muB": [1.2, 2.7, 0.6, 1.2], "moment_of_the_cell_muB": 5.5, "work_function_eV": 3.81, "binding_within_the_cluster_lifted_off_and_frozen_eV": 6.12, "binding_of_that_frozen_cluster_to_the_slab_eV": 10.78, "distance_to_its_periodic_image_ang": 10.0, "atoms_from_its_middle_ang": ["Ti -1.52 -0.86 -0.53", "Ti -0.07 0.07 1.60", "Ti 1.26 -0.91 -0.54", "Ti 0.33 1.70 -0.53"], "nearest_slab_atoms_ang": ["Ta -0.66 0.45 -2.63", "Ta 0.22 -2.29 -2.62", "Ta 2.22 0.54 -2.61", "Ta 1.21 3.22 -2.70", "Ta -2.65 -2.23 -2.69", "Ta 3.11 -2.21 -2.63", "Ta -3.56 0.48 -2.61", "Ta -1.66 3.17 -2.60"]}}, "lone_adatom": {"binding_against_the_free_atom_eV": {"r²SCAN+rVV10": 4.61, "RPBE": 4.43, "PBEsol": 5.33}, "in_r²SCAN+rVV10": {"each_atom's_nearest_in_the_slab_ang": ["Ta 2.64, Ta 2.64, Ta 3.02, Ta 3.03"], "heights_over_the_clean_slab's_highest_atom_but_H_ang": [1.97], "largest_move_of_a_slab_atom_but_H_ang": 0.07, "bader_charge_e": 0.54, "atoms'_Hirshfeld_moments_muB": [1.6], "moment_of_the_cell_muB": 2.0, "work_function_eV": 4.56}}, "free_atom's_unpaired_electrons": {"r²SCAN+rVV10": 4.0, "RPBE": 3.7, "PBEsol": 4.0}, "bulk_metal_cohesive_energy_eV": {"r²SCAN+rVV10": 4.87, "RPBE": 4.81, "PBEsol": 5.82}, "clean_slab_in_r²SCAN+rVV10": {"work_function_eV": 4.99}, "other_runs": "Those of the lone adatom, the clean slab and the other references are in this pair's record of two atoms, and each smaller cluster's in its own.", "run_times": ["search for a cluster's structures on the learned potential PET-MAD-S v1.6.0 (100 atoms): 297 s on 8 vCPUs (AMD EPYC).", "search for a cluster's structures on the learned potential PET-OMat-S v1.0.0 (100 atoms): 288 s on 8 vCPUs (AMD EPYC).", "r²SCAN+rVV10 points of a first look at a cluster (first steps chosen on PET-MAD-S v1.6.0, corrected to them), in the DFT code, 4 runs (100 atoms): 495 to 1,045 s each on 32 vCPUs (AMD EPYC, Intel Xeon).", "r²SCAN+rVV10 points of a first look at a cluster (first steps chosen on PET-OMat-S v1.0.0, corrected to them), in the DFT code, 3 runs (100 atoms): 343 to 2,202 s each on 32 vCPUs (AMD EPYC, AMD EPYC 9755).", "r²SCAN+rVV10 points of a first look at a cluster (first steps chosen on PET-MAD-S v1.6.0, corrected to them), in the DFT code (100 atoms): 3,210 s on 16 vCPUs (Intel Xeon).", "r²SCAN+rVV10 points that relax a cluster (first steps chosen on PET-MAD-S v1.6.0, corrected to them), in the DFT code, 3 runs (100 atoms): 495 to 3,754 s each on 32 vCPUs (AMD EPYC, AMD EPYC 9755, Intel Xeon).", "r²SCAN+rVV10 points that relax a cluster, with the search for lower states (first steps chosen on PET-MAD-S v1.6.0, corrected to them), in the DFT code, 2 runs (100 atoms): 8,481 to 8,846 s each on 32 vCPUs (AMD EPYC, Intel Xeon).", "RPBE points that relax a cluster, with the search for lower states (first steps chosen on PET-MAD-S v1.6.0, corrected to them), in the DFT code, 2 runs (100 atoms): 1,195 to 1,413 s each on 32 vCPUs (AMD EPYC, Intel Xeon).", "PBEsol points that relax a cluster, with the search for lower states (first steps chosen on PET-MAD-S v1.6.0, corrected to them), in the DFT code, 2 runs (100 atoms): 843 to 1,554 s each on 32 vCPUs (AMD EPYC).", "r²SCAN+rVV10 single points of a cluster lifted off its slab, with the search for lower states, in the DFT code, 2 runs (4 atoms): 993 to 1,486 s each on 8 vCPUs (Intel Xeon)."]}